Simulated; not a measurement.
{"formula": "Cm4SiS3", "space_group": "I4/mmm", "property": "plasma frequency and Fermi velocity", "method": {"name": "r²SCAN", "program": "The DFT code and BoltzTraP2 26.3.1", "known_error": "In our tests on 28 metals, its plasma frequencies missed the measured ones by 13% in the median and were mostly too high, most of all in the magnets Fe and FeSn, at 1.7 and 2.6 times the measured."}, "notes": ["BoltzTraP2 interpolated the bands from 3296 irreducible k-points. The sums over the Fermi surface are at 300 K, without spin–orbit coupling, averaged over magnetic domains. The plasma frequency is Drude's, unscreened. All electrons are taken to have one mean free path λ, which isn't calculated. Correlations that make electrons heavier are left out.", "In reality an actinide's 5f bands are much changed by spin–orbit coupling and by correlation, which are left out, so these figures are only a rough guide wherever those bands reach the Fermi level.", "These are the figures of the magnetic order that is given, and can change much with that order.", "The remaining notes are on the crystal's structure and ground state.", "Nearly all the compounds of Cm from which the hull is built are copies of like elements' compounds, so a missing competing phase is likelier than usual.", "r²SCAN can choose the wrong magnetic order in a metal."], "caution": "The crystal's structure or ground state is in some doubt; see the notes after the results.", "structure": {"cell": {"a": 5.717, "c": 11.474}, "sites": [["Cm", "4c", 0, 0.5, 0], ["Cm", "4e", 0, 0, 0.2486], ["Si", "2a", 0, 0, 0], ["S", "2b", 0, 0, 0.5], ["S", "4d", 0, 0.5, 0.25]], "relaxed_in": "r²SCAN", "starting_structure": "a guess, made by putting other elements into another crystal's structure, with its cell estimated from like compounds, by learned potentials and a fit to DFT's volumes"}, "values": {"plasma_frequency_eV": 3.11, "rms_fermi_velocity_1e5_m_per_s": 4.85, "resistivity_times_mean_free_path_1e-16_ohm_m2": 26.4, "lowest_plasma_frequency_eV": 3.1, "highest_plasma_frequency_eV": 3.12, "resistivity_times_mean_free_path_along_best_axis_1e-16_ohm_m2": 24.6, "resistivity_times_mean_free_path_along_worst_axis_1e-16_ohm_m2": 27.4}, "ground_state": {"method": "r²SCAN", "program": "dft", "energy_above_hull_meV_per_atom": 0, "magnetic_order": "antiferromagnetic"}, "notes_on_the_results": {"notes": ["The plasma frequency is 3.10 eV in the ab plane and 3.12 along c, with a root mean square of 3.11. On their own k-mesh, these sums have 0.37 states per eV and atom at the Fermi level.", "The resistivity times λ is 27.4 × 10⁻¹⁶ Ω m² in the ab plane and 24.6 along c, with a harmonic mean of 26.4.", "The remaining notes are on the crystal's structure and ground state.", "In its magnetic order, a distortion strains the crystal by up to 0.6%, which is averaged out in the structure that is given."]}, "run_times": {"this_property": ["r²SCAN single point with band energies, 20 runs (16 atoms, 216 k-points, spin-polarised): from 85 s (bands at 63 k-points) to 5.5 min (bands at 387 k-points) on 16 vCPUs (Intel Xeon), summing to 67 min.", "BoltzTraP2, band interpolation and Boltzmann transport, 4 runs (16 atoms, 12 bands): from 5 s (63 irreducible k-points) to 9 s (1,162 irreducible k-points) on 4 vCPUs (AMD EPYC), summing to 26 s.", "BoltzTraP2, band interpolation and Boltzmann transport (16 atoms, 12 bands, 3,296 irreducible k-points): 29 s on 32 vCPUs (AMD EPYC).", "Together these used 18 vCPU-hours."]}}